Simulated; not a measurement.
{"formula": "Fr2NaEuI6", "space_group": "Fm-3m", "property": "plasma frequency and Fermi velocity", "method": {"name": "r²SCAN+rVV10", "program": "The DFT code and BoltzTraP2 26.3.1", "known_error": "In our tests on 28 metals, its plasma frequencies missed the measured ones by 13% in the median and were mostly too high, most of all in the magnets Fe and FeSn, at 1.7 and 2.6 times the measured."}, "notes": ["BoltzTraP2 interpolated the bands from 146 irreducible k-points. The sums over the Fermi surface are at 300 K, without spin–orbit coupling, averaged over magnetic domains. The plasma frequency is Drude's, unscreened. All electrons are taken to have one mean free path λ, which isn't calculated. Correlations that make electrons heavier are left out.", "These are the figures of the magnetic order that is given, and can change much with that order.", "The remaining notes are on the crystal's structure and ground state.", "Nearly all the compounds of Fr from which the hull is built are copies of like elements' compounds, so a missing competing phase is likelier than usual.", "r²SCAN can make the volume of a compound of divalent Eu 5% too small."], "caution": "Some of these results are doubtful; see the notes after them.", "structure": {"cell": {"a": 12.242}, "sites": [["Fr", "8c", 0.25, 0.25, 0.25], ["Na", "4a", 0, 0, 0], ["Eu", "4b", 0.5, 0.5, 0.5], ["I", "24e", 0.2491, 0, 0]], "relaxed_in": "r²SCAN+rVV10", "starting_structure": "a guess, made by putting other elements into another crystal's structure, with its cell estimated from like compounds, by learned potentials and a fit to DFT's volumes"}, "values": {"plasma_frequency_eV": 0.62, "rms_fermi_velocity_1e5_m_per_s": 1.09, "resistivity_times_mean_free_path_1e-16_ohm_m2": 146, "spin_polarisation_of_current_percent": 88}, "ground_state": {"method": "r²SCAN+rVV10", "program": "dft", "energy_above_hull_meV_per_atom": 17, "magnetic_order": "ferromagnetic", "kind_of_order_is_decided_in_this_method": false}, "notes_on_the_results": {"notes": ["The mean plasma frequency is 0.60 eV for the majority spin and 0.15 eV for the minority spin, which add in squares. In these sums the two spins have 0.53 and 0.04 states per eV and atom, with root-mean-square velocities of 1.10 and 1.02 × 10⁵ m/s. With one relaxation time, the current's spin polarisation is 88%, in favour of the majority spin.", "r²SCAN+rVV10 puts europium's filled 4f states too high, so the real crystal may be a semiconductor, with no Fermi surface.", "The remaining notes are on the crystal's structure and ground state.", "The magnetic order is undecided, since the lowest states are too close to rank with confidence.", "A distortion to a lower symmetry strains the crystal by up to 1.5%, which is averaged out in the structure that is given.", "r²SCAN puts europium's filled 4f states too high, which often closes a gap, and then makes its magnetic order unreliable. In that functional the crystal's electrons nearly fill whole bands, so the real one may well be a semiconductor.", "r²SCAN+rVV10 can choose the wrong magnetic order in a metal."]}, "run_times": {"this_property": ["r²SCAN+rVV10 single point with band energies, 5 runs (10 atoms, 6×6×6 k-mesh, spin-polarised): from 54 s (bands at 31 k-points) to 4.2 min (bands at 320 k-points) on 16 vCPUs, summing to 13 min.", "BoltzTraP2, band interpolation and Boltzmann transport, 3 runs (10 atoms, 13 bands): from 3 s (31 irreducible k-points) to 6 s (65 irreducible k-points) on 4 vCPUs (Intel Xeon), summing to 14 s.", "Together these used 3.5 vCPU-hours."]}}